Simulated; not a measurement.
{"formula": "Y2Ni4InSi3", "space_group": "P-4m2", "property": "orbital make-up of the electronic states", "method": {"name": "r²SCAN, with Löwdin's projections of the states", "program": "our DFT code", "known_error": "In our tests on 61 crystals, our DFT code and VASP agreed within 0.05 eV on a centre and 1 point on a share nine times in ten, but another choice of orbitals often changes a share by 10 to 60% of itself, and typically moves a centre by 0.1 eV, or by 0.3 for an early metal's d and 0.7 for a metal's p."}, "notes": ["Our DFT code projects the states on free atoms' orbitals, made orthogonal by Löwdin's method, and our own script averages over energy, so counts and shares are approximate.", "A shell's centre is the mean energy of the middle 80% of its filled states, over all its element's atoms, and its marks are the means around their 10% and 90% points. Its count includes its share of the bonds, so a formally empty shell has one too.", "Energies are from the Fermi level, and states are counted down to −12 eV, or −17 for Y 4d, In 5s, In 5p and Si 3p. A shell may have gaps between its marks, so its centre is a mean and needn't be a level. Weight in a distant band can pull a mark far out, and the centre too.", "Densities of states are of both spins, and are converged to about 5%, except beside narrow peaks and in dips. Those at the Fermi level are averaged over about 0.1 eV, so beside a steep edge they take in its tail.", "The rest of the states lies in shells that aren't named, such as most elements' outer s, or in no orbital, as between the atoms. Most metals' empty p shells aren't projected on, so their neighbours' counts and shares take in part of that weight.", "The d shell of Y is wide enough to take in part of the neighbours' states, so its weight in the filled states and at the Fermi level can be too high.", "These states are calculated without spin–orbit coupling, which would split In 5p."], "structure": {"cell": {"a": 4.013, "c": 9.774}, "sites": [["Y", "2g", 0, 0.5, 0.2377], ["Ni", "1a", 0, 0, 0], ["Ni", "1b", 0.5, 0.5, 0], ["Ni", "2g", 0, 0.5, 0.6494], ["In", "1c", 0.5, 0.5, 0.5], ["Si", "1d", 0, 0, 0.5], ["Si", "2g", 0, 0.5, 0.8799]], "relaxed_in": "r²SCAN", "starting_structure": "a guess, made by putting other elements into a known structure and scaling its cell"}, "values": {"filled_shells": {"Y 4d": {"electrons_per_atom": 2.2, "centre_eV": -2.74, "lower_mark_eV": -7.5, "upper_mark_eV": -0.4}, "Ni 3d": {"electrons_per_atom": 8.9, "centre_eV": -2.17, "lower_mark_eV": -3.6, "upper_mark_eV": -1.0}, "In 5s": {"electrons_per_atom": 1.1, "centre_eV": -6.55, "lower_mark_eV": -10.2, "upper_mark_eV": -2.5}, "In 5p": {"electrons_per_atom": 2.3, "centre_eV": -3.8, "lower_mark_eV": -9.2, "upper_mark_eV": -0.6}, "Si 3p": {"electrons_per_atom": 3.1, "centre_eV": -3.49, "lower_mark_eV": -5.9, "upper_mark_eV": -0.8}}, "states_at_the_fermi_level_per_eV_per_atom": 0.51, "mean_states_per_eV_per_atom_in_ranges_from_the_fermi_level": {"−1.5 to 0 eV": 0.69, "−0.3 to 0 eV": 0.55, "0 to 0.3 eV": 0.53, "0 to 1.5 eV": 0.38}, "shares_at_the_fermi_level_percent": {"Ni 3d": 42, "Y 4d": 24, "Si 3p": 20, "In 5p": 6, "In 5s": 1, "the rest": 8}, "states_at_the_fermi_level_per_eV_per_atom_of_its_element": {"Y 4d": 0.6, "Ni 3d": 0.54, "In 5s": 0.036, "In 5p": 0.29, "Si 3p": 0.34}}, "ground_state": {"method": "r²SCAN", "program": "our DFT code", "energy_above_hull_meV_per_atom": 64, "magnetic_order": "none"}, "notes_on_the_results": {"notes": ["Within 1.5 eV of the Fermi level the density of states, per eV and atom and averaged over about 0.1 eV, is highest (0.95) at the lower end of that range. Within 1.5 eV of the Fermi level it is lowest (0.23) at the upper end of that range."]}, "run_times": {"this_property": ["Our DFT code, r²SCAN single point with density of states (10 atoms, 324 k-points, 1,792-point k-mesh for the density of states): 30 s on 16 vCPUs (AMD EPYC)."]}}